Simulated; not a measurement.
{"series": "The size of Si on a site of Al in crystals with a gap, at the charge -1", "what_changes": "the host", "about": "These values are gathered from the members' own records, and the series may have further members that aren't given here. A pair of members is compared in the methods that have both. The methods disagree on it if two put it in opposite orders, each by more than any stated margin, and it's otherwise too close to tell if one is within that margin. Signs are counted likewise. A percentage is null where the mean size is within the margin. Agreement between methods doesn't show that they're right.", "quantities": [{"quantity": "the relaxation volume with the Fermi level tied to the valence band's edge, in Å³", "methods_and_checks": ["Plane-wave PAW DFT, from supercells' stresses, with each method on its own lattice. Against measurements, and as a share of their mean size, HSE06 missed the volumes of 12 dopants in Si, Ge, GaAs and diamond by 20% on average, the pressure shifts of 16 levels in Si, Ge, GaAs and InP by 19%, and the traceless dipoles of 6 defects in Si and diamond by 26%, with every clear sign right. Most of those levels' shifts are largely the band's own. No other host was checked, and so no oxide or nitride."], "members": [{"member": "wurtzite AlN", "HSE06": 3.2, "DD-r²SCAN": 3.2, "r²SCAN": 3.3}, {"member": "α-Al2O3", "HSE06": 9.3, "DD-r²SCAN": 9.0, "r²SCAN": 9.3}, {"member": "θ-Al2O3", "HSE06": 4.0, "DD-r²SCAN": 3.5, "r²SCAN": 4.2}], "agreement": {"margin": 0.7, "all methods": {"on_each_member's_sign": {"agree": 3, "disagree": 0}, "on_each_pair's_order": {"agree": 2, "disagree": 0, "too_close_to_tell": 1}}, "DD-r²SCAN against HSE06": {"on_each_member's_sign": {"agree": 3, "disagree": 0}, "on_each_pair's_order": {"agree": 2, "disagree": 0, "too_close_to_tell": 1}, "mean_difference": -0.267, "mean_absolute_difference_as_percent_of_the_mean_size": 4.8, "mean_absolute_difference_in_changes_between_members_as_percent_of_their_mean_size": 8.2}, "r²SCAN against HSE06": {"on_each_member's_sign": {"agree": 3, "disagree": 0}, "on_each_pair's_order": {"agree": 3, "disagree": 0}, "mean_difference": 0.1, "mean_absolute_difference_as_percent_of_the_mean_size": 1.8, "mean_absolute_difference_in_changes_between_members_as_percent_of_their_mean_size": 3.3}}}]}